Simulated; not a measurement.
{"series": "Diffusion of Zn along grain boundaries of Ru (hcp)", "what_changes": "the boundary", "about": "These values are gathered from the members' own records, and the series may have further members that aren't given here. A pair of members is compared in the methods that have both. The methods disagree on it if two put it in opposite orders, each by more than any stated margin, and it's otherwise too close to tell if one is within that margin. Signs are counted likewise. A percentage is null where the mean size is within the margin. Agreement between methods doesn't show that they're right.", "quantities": [{"quantity": "activation energy in the easiest direction, in eV", "methods_and_checks": ["r²SCAN forms and saddles in the DFT code, from a learned potential's search, with the other methods as single points on those structures, scaled to their own lattices. They're at 0 K, with one defect in a small periodic cell. Each activation energy counts from the lowest state in its own cell, so a boundary that binds the mover can have a higher one than the crystal and still carry more. H, B, C, N and O were made to travel only as interstitials. This sort missed its lab check, of activation energies in metals. Differences between guests in one metal were off by 0.41 eV, or 148% of their measured size. Differences between metals' self-diffusion were off by 0.50 eV, or 54% of their measured size. Most guests' measurements are of the triple product, which includes segregation, and were compared with the route's top over the guest in the perfect crystal. The median of three of our higher-energy boundaries stood for a polycrystal. Each was taken in its easiest direction, though a real polycrystal needs the harder ones too."], "members": [{"member": "Σ13 (31-40)[0001] symmetric tilt boundary", "r²SCAN": 2.82, "PBEsol": 3.0, "RPBE": 2.65}, {"member": "(10-11)[1-210] symmetric tilt boundary", "r²SCAN": 3.8, "PBEsol": 4.04, "RPBE": 3.53}, {"member": "(11-22)[1-100] symmetric tilt boundary", "r²SCAN": 3.53, "PBEsol": 3.75, "RPBE": 3.29}, {"member": "(10-13)[1-210] symmetric tilt boundary", "r²SCAN": 3.07, "PBEsol": 3.3, "RPBE": 2.88}, {"member": "(10-12)[1-210] symmetric tilt boundary", "r²SCAN": 3.51, "PBEsol": 3.71, "RPBE": 3.26}, {"member": "(11-21)[1-100] symmetric tilt boundary", "r²SCAN": 3.19, "PBEsol": 3.43, "RPBE": 2.99}, {"member": "(20-21)[1-210] symmetric tilt boundary", "r²SCAN": 3.11, "PBEsol": 3.29, "RPBE": 2.9}, {"member": "Σ7 (0001) twist boundary", "r²SCAN": 3.36, "PBEsol": 3.63, "RPBE": 3.15}, {"member": "Σ7 (21-30)[0001] symmetric tilt boundary", "note": "For Zn as an interstitial, or on a site beside an interstitial Ru atom, at the boundary: in this narrow cell it can travel through its periodic image, by a closed row of displaced atoms or by leaving a part of itself behind, which is no lone defect's route. Such forms, and the hops whose proposed paths do so, were set aside. ", "r²SCAN": 2.52, "PBEsol": 2.66, "RPBE": 2.47}, {"member": "(11-23)[1-100] symmetric tilt boundary", "r²SCAN": 2.11, "PBEsol": 2.14, "RPBE": 2.07}, {"member": "(21-31) twin boundary", "r²SCAN": 2.51, "PBEsol": 2.63, "RPBE": 2.41}, {"member": "(11-24)[1-100] symmetric tilt boundary", "r²SCAN": 2.64, "PBEsol": 2.66, "RPBE": 2.51}], "agreement": {"margin": 0.05, "all methods": {"on_each_member's_sign": {"agree": 12, "disagree": 0}, "on_each_pair's_order": {"agree": 61, "disagree": 0, "too_close_to_tell": 5}}, "PBEsol against r²SCAN": {"on_each_member's_sign": {"agree": 12, "disagree": 0}, "on_each_pair's_order": {"agree": 61, "disagree": 0, "too_close_to_tell": 5}, "mean_difference": 0.173, "mean_absolute_difference_as_percent_of_the_mean_size": 5.7, "mean_absolute_difference_in_changes_between_members_as_percent_of_their_mean_size": 15.4}, "RPBE against r²SCAN": {"on_each_member's_sign": {"agree": 12, "disagree": 0}, "on_each_pair's_order": {"agree": 62, "disagree": 0, "too_close_to_tell": 4}, "mean_difference": -0.172, "mean_absolute_difference_as_percent_of_the_mean_size": 5.7, "mean_absolute_difference_in_changes_between_members_as_percent_of_their_mean_size": 14.8}}}, {"quantity": "segregation energy of the lowest state, in eV (negative where it's bound)", "methods_and_checks": ["r²SCAN forms and saddles in the DFT code, from a learned potential's search, with the other methods as single points on those structures, scaled to their own lattices. They're at 0 K, with one defect in a small periodic cell. Each activation energy counts from the lowest state in its own cell, so a boundary that binds the mover can have a higher one than the crystal and still carry more. H, B, C, N and O were made to travel only as interstitials. This sort missed its lab check, of activation energies in metals. Differences between guests in one metal were off by 0.41 eV, or 148% of their measured size. Differences between metals' self-diffusion were off by 0.50 eV, or 54% of their measured size. Most guests' measurements are of the triple product, which includes segregation, and were compared with the route's top over the guest in the perfect crystal. The median of three of our higher-energy boundaries stood for a polycrystal. Each was taken in its easiest direction, though a real polycrystal needs the harder ones too."], "members": [{"member": "Σ13 (31-40)[0001] symmetric tilt boundary"}, {"member": "(10-11)[1-210] symmetric tilt boundary"}, {"member": "(11-22)[1-100] symmetric tilt boundary"}, {"member": "(10-13)[1-210] symmetric tilt boundary"}, {"member": "(10-12)[1-210] symmetric tilt boundary"}, {"member": "(11-21)[1-100] symmetric tilt boundary"}, {"member": "(20-21)[1-210] symmetric tilt boundary"}, {"member": "Σ7 (0001) twist boundary"}, {"member": "Σ7 (21-30)[0001] symmetric tilt boundary", "note": "For Zn as an interstitial, or on a site beside an interstitial Ru atom, at the boundary: in this narrow cell it can travel through its periodic image, by a closed row of displaced atoms or by leaving a part of itself behind, which is no lone defect's route. Such forms, and the hops whose proposed paths do so, were set aside. "}, {"member": "(11-23)[1-100] symmetric tilt boundary"}, {"member": "(21-31) twin boundary"}, {"member": "(11-24)[1-100] symmetric tilt boundary"}]}, {"quantity": "activation energy in the easiest direction less the perfect crystal's, in eV", "methods_and_checks": ["r²SCAN forms and saddles in the DFT code, from a learned potential's search, with the other methods as single points on those structures, scaled to their own lattices. They're at 0 K, with one defect in a small periodic cell. Each activation energy counts from the lowest state in its own cell, so a boundary that binds the mover can have a higher one than the crystal and still carry more. H, B, C, N and O were made to travel only as interstitials. This sort missed its lab check, of activation energies in metals. Differences between guests in one metal were off by 0.41 eV, or 148% of their measured size. Differences between metals' self-diffusion were off by 0.50 eV, or 54% of their measured size. Most guests' measurements are of the triple product, which includes segregation, and were compared with the route's top over the guest in the perfect crystal. The median of three of our higher-energy boundaries stood for a polycrystal. Each was taken in its easiest direction, though a real polycrystal needs the harder ones too."], "members": [{"member": "Σ13 (31-40)[0001] symmetric tilt boundary", "r²SCAN": -1.89, "PBEsol": -1.98, "RPBE": -1.75}, {"member": "(10-11)[1-210] symmetric tilt boundary", "PBEsol": -0.95, "RPBE": -0.88}, {"member": "(11-22)[1-100] symmetric tilt boundary", "r²SCAN": -1.18, "PBEsol": -1.24, "RPBE": -1.11}, {"member": "(10-13)[1-210] symmetric tilt boundary", "r²SCAN": -1.64, "PBEsol": -1.69, "RPBE": -1.52}, {"member": "(10-12)[1-210] symmetric tilt boundary", "r²SCAN": -1.2, "PBEsol": -1.28, "RPBE": -1.15}, {"member": "(11-21)[1-100] symmetric tilt boundary", "r²SCAN": -1.52, "PBEsol": -1.55, "RPBE": -1.42}, {"member": "(20-21)[1-210] symmetric tilt boundary", "r²SCAN": -1.61, "PBEsol": -1.7, "RPBE": -1.5}, {"member": "Σ7 (0001) twist boundary", "RPBE": -1.25}, {"member": "Σ7 (21-30)[0001] symmetric tilt boundary", "note": "For Zn as an interstitial, or on a site beside an interstitial Ru atom, at the boundary: in this narrow cell it can travel through its periodic image, by a closed row of displaced atoms or by leaving a part of itself behind, which is no lone defect's route. Such forms, and the hops whose proposed paths do so, were set aside. ", "r²SCAN": -2.19, "PBEsol": -2.32, "RPBE": -1.94}, {"member": "(11-23)[1-100] symmetric tilt boundary", "r²SCAN": -2.6, "PBEsol": -2.84, "RPBE": -2.34}, {"member": "(21-31) twin boundary", "r²SCAN": -2.21, "PBEsol": -2.35, "RPBE": -1.99}, {"member": "(11-24)[1-100] symmetric tilt boundary", "r²SCAN": -2.08, "PBEsol": -2.33, "RPBE": -1.89}]}, {"quantity": "activation energy of that mover's dilute flux in the easiest direction less the perfect crystal's, in eV (with the segregation energy counted)", "methods_and_checks": ["r²SCAN forms and saddles in the DFT code, from a learned potential's search, with the other methods as single points on those structures, scaled to their own lattices. They're at 0 K, with one defect in a small periodic cell. Each activation energy counts from the lowest state in its own cell, so a boundary that binds the mover can have a higher one than the crystal and still carry more. H, B, C, N and O were made to travel only as interstitials. This sort missed its lab check, of activation energies in metals. Differences between guests in one metal were off by 0.41 eV, or 148% of their measured size. Differences between metals' self-diffusion were off by 0.50 eV, or 54% of their measured size. Most guests' measurements are of the triple product, which includes segregation, and were compared with the route's top over the guest in the perfect crystal. The median of three of our higher-energy boundaries stood for a polycrystal. Each was taken in its easiest direction, though a real polycrystal needs the harder ones too."], "members": [{"member": "Σ13 (31-40)[0001] symmetric tilt boundary", "r²SCAN": -2.65, "PBEsol": -2.81, "RPBE": -2.44}, {"member": "(10-11)[1-210] symmetric tilt boundary"}, {"member": "(11-22)[1-100] symmetric tilt boundary", "r²SCAN": -1.53, "PBEsol": -1.59}, {"member": "(10-13)[1-210] symmetric tilt boundary", "r²SCAN": -2.29, "PBEsol": -2.36, "RPBE": -2.12}, {"member": "(10-12)[1-210] symmetric tilt boundary", "r²SCAN": -1.76, "PBEsol": -1.87, "RPBE": -1.63}, {"member": "(11-21)[1-100] symmetric tilt boundary", "r²SCAN": -2.12, "PBEsol": -2.18, "RPBE": -1.97}, {"member": "(20-21)[1-210] symmetric tilt boundary", "r²SCAN": -2.36, "PBEsol": -2.44, "RPBE": -2.23}, {"member": "Σ7 (0001) twist boundary", "r²SCAN": -2.01, "PBEsol": -2.01, "RPBE": -1.87}, {"member": "Σ7 (21-30)[0001] symmetric tilt boundary", "note": "For Zn as an interstitial, or on a site beside an interstitial Ru atom, at the boundary: in this narrow cell it can travel through its periodic image, by a closed row of displaced atoms or by leaving a part of itself behind, which is no lone defect's route. Such forms, and the hops whose proposed paths do so, were set aside. ", "r²SCAN": -3.1, "PBEsol": -3.25, "RPBE": -2.86}, {"member": "(11-23)[1-100] symmetric tilt boundary", "r²SCAN": -3.52, "PBEsol": -3.76, "RPBE": -3.23}, {"member": "(21-31) twin boundary", "r²SCAN": -2.83, "PBEsol": -3.03, "RPBE": -2.61}, {"member": "(11-24)[1-100] symmetric tilt boundary", "r²SCAN": -2.81, "PBEsol": -3.08, "RPBE": -2.63}]}]}